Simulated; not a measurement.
{"title": "I dissolved in Pt, between its sites and at its vacancies", "series": ["I in elemental metals, at vacancies", "I in elemental metals, between the sites", "Light impurities in Pt, at vacancies", "Light impurities in Pt, between the sites"], "method": "Plane-wave PAW DFT in VASP 6.6.1, in a neutral periodic cell of the ideal crystal, of fixed size, with no spin–orbit coupling. The supercells have no spin, though PBEsol tested the guest's main structures for a moment. The learned potentials PET-OMat-S 1.0 and PET-MAD-S 1.6 proposed structures and shaped the optimiser's steps, and give none of the values. r²SCAN relaxed them with quicker settings: a coarse 2×2×2 k-mesh, a smearing of 0.2 eV, a cutoff of 400 eV, and softer PAW datasets, some with fewer semicore shells. Those also gave the guest's force constants, by central differences with the host held still. Its final energies are single points at 500 eV, with the recommended or harder datasets, on a 5×5×5 mesh in the coarse mesh's density (Harris's energy), extrapolated from a smearing of 0.1 eV to none. For those each structure was given any symmetry that it had within 0.1 Å, and stretched to those datasets' lattice, which was relaxed at 800 eV. r²SCAN+rVV10, PBEsol and RPBE gave single points at those structures on the coarse mesh, stretched to each one's own lattice (for r²SCAN+rVV10 only to first order, by the pressure), and take r²SCAN's correction for the mesh and its force constants. Each relaxed its own gases and elements.", "search": "Each potential relaxed the guest from starts all over the crystal and within 2.8 Å of each vacancy, and shook the lowest forms. r²SCAN screened the unlike low ones by single points, and relaxed the likeliest. A lower form can be missed, and the guest meets no other defect or guest. Twenty random cases were searched again, harder and from another seed but with the same potentials. They gave no lower interstitial, and one trap that was 0.04 eV lower. ", "definitions": "A solution energy is that of putting one guest atom in the crystal, in the lowest form found, and is positive where that costs energy. It's static unless it has the zero-point energies, of the guest and the gas alone. At a vacancy the guest may take the empty site or lie beside it, and the removed atom joins the host. A binding energy is that gained when an interstitial guest meets a vacancy that is already there. A solubility is the guests per host atom in equilibrium with 1 bar of each named gas, for an ideal gas and guests that don't meet. Above about −2 it only says how far the guest's activity must fall for the solution to be dilute, and any compound that the guest forms with the host would cap it. Values at a temperature count the guest's own harmonic vibrations and its equivalent places, but not the host's vibrations, expansion, melting or changes of phase, which can be worth a decade or two. A relaxation volume is the defect's swelling of the crystal at a fixed shape: the rise in the cell's pressure times its volume, over the bulk modulus for an even scaling of the perfect crystal. A free crystal's can differ much where the crystal is anisotropic or its atoms shift under pressure, and a small one even in sign. The strain energy is roughly what the even swelling would release, and hasn't been taken off.", "known_errors": "We found no sound measurement for this sort of guest and host, so these values are unchecked. In tests, a still finer mesh moved solution and binding energies by up to 0.07 eV (6%) in eight cases, harder datasets at 600 eV by up to 0.04 eV (1%) in six, and a self-consistent density moved five solution energies by up to 0.03 eV (1%). Seventeen metals' vacancies were within 3% of a second program's. The fine mesh's own correction can be 0.6 eV (20 to 60%), so the other methods, which borrow it, aren't wholly independent. The cell's size wasn't tested. Relaxation volumes come from the coarse mesh, and were up to 12% off for five interstitials, and probably about 20% for copper's vacancy, though one doubtful test gave 50%.", "doubts": ["In tests with spin in another program, r²SCAN gave this crystal moments, alone or around a vacancy, which are probably an error of that functional. These runs leave them out.", "Some of these results are doubtful; see the notes after them."], "host": {"name": "Pt", "structure": "face-centred cubic", "space_group": "Fm-3m (225)", "r²SCAN lattice constants, Å": [3.944, 3.944, 3.944], "r²SCAN bulk modulus, under a uniform stretch with no relaxation, GPa": 271, "supercell": "108 sites, about 12 Å or more from their images"}, "forms": {"as an interstitial": {"solution energy, eV": {"from I₂ gas": {"static": {"r²SCAN": 7.44, "r²SCAN+rVV10": 7.47, "PBEsol": 7.62, "RPBE": 7.11}, "with zero-point energies": {"r²SCAN": 7.47, "r²SCAN+rVV10": 7.5, "PBEsol": 7.65, "RPBE": 7.14}}, "from HI, leaving H₂": {"static": {"r²SCAN": 7.52, "r²SCAN+rVV10": 7.54, "PBEsol": 7.71, "RPBE": 7.15}, "with zero-point energies": {"r²SCAN": 7.55, "r²SCAN+rVV10": 7.57, "PBEsol": 7.73, "RPBE": 7.18}}}, "agreement": "r²SCAN, r²SCAN+rVV10, PBEsol and RPBE put the static solution energy from I₂ gas from 7.11 to 7.62 eV, a spread of 7% of r²SCAN's value.", "log₁₀ of the solubility in this form": {"under I₂": {"100 °C": {"r²SCAN": -105.3, "r²SCAN+rVV10": -105.8, "PBEsol": -107.7, "RPBE": -100.8}, "400 °C": {"r²SCAN": -60.3, "r²SCAN+rVV10": -60.6, "PBEsol": -61.6, "RPBE": -57.8}, "800 °C": {"r²SCAN": -39.3, "r²SCAN+rVV10": -39.5, "PBEsol": -40.2, "RPBE": -37.8}}, "under HI and H₂": {"100 °C": {"r²SCAN": -107.0, "r²SCAN+rVV10": -107.4, "PBEsol": -109.5, "RPBE": -102.0}, "400 °C": {"r²SCAN": -61.4, "r²SCAN+rVV10": -61.6, "PBEsol": -62.8, "RPBE": -58.7}, "800 °C": {"r²SCAN": -40.2, "r²SCAN+rVV10": -40.3, "PBEsol": -41.1, "RPBE": -38.5}}}, "r²SCAN's lowest form": {"form": "The guest lies 0.72 Å from the nearest site, which is one of Pt. Site with no atom of its own within 0.7 Å: Pt (0.7 Å from the guest). An atom of Pt (2.4 Å from the guest) lies off the sites, or shares one.", "guest's nearest atoms' distances, Å": {"Pt": [2.4, 2.51, 2.51, 2.51, 2.51, 2.97, 2.97, 2.97, 2.97]}, "guest's Bader charge, e": 0.72, "guest's Bader volume, Å³": 15.6, "quanta of the guest's vibrations, meV": [19, 19, 29], "relaxation volume, Å³": 39.6, "strain energy of the fixed cell, eV": 0.8, "atoms around the guest (x y z from it, Å)": "Pt 0.00 0.00 2.40; Pt 0.00 -2.14 -1.32; Pt -2.14 0.00 -1.32; Pt 2.14 0.00 -1.32; Pt 0.00 2.14 -1.32; Pt -2.03 -2.03 0.77; Pt 2.03 -2.03 0.77; Pt -2.03 2.03 0.77; Pt 2.03 2.03 0.77; Pt 0.00 0.00 -3.25"}, "other low forms": [{"static energy over that form, eV": {"r²SCAN": 0.0, "r²SCAN+rVV10": -0.01, "PBEsol": 0.03, "RPBE": 0.06}, "in r²SCAN": {"form": "The guest lies 1.97 Å from the nearest site, which is one of Pt.", "guest's nearest atoms' distances, Å": {"Pt": [2.42, 2.42, 2.42, 2.42, 2.42, 2.42]}, "guest's Bader charge, e": 1.0, "guest's Bader volume, Å³": 13.9, "quanta of the guest's vibrations, meV": [27, 27, 27], "relaxation volume, Å³": 38.2, "strain energy of the fixed cell, eV": 0.74, "atoms around the guest (x y z from it, Å)": "Pt 0.00 -2.42 0.00; Pt -2.42 0.00 0.00; Pt 0.00 0.00 -2.42; Pt 0.00 0.00 2.42; Pt 2.42 0.00 0.00; Pt 0.00 2.42 0.00; Pt -1.97 -1.97 -1.97; Pt -1.97 -1.97 1.97; Pt 1.97 -1.97 -1.97; Pt 1.97 -1.97 1.97; Pt -1.97 1.97 -1.97; Pt -1.97 1.97 1.97; Pt 1.97 1.97 -1.97; Pt 1.97 1.97 1.97"}}]}, "at a vacancy": {"lone vacancy's formation energy, eV": {"r²SCAN": 0.59, "r²SCAN+rVV10": 0.74, "PBEsol": 0.83, "RPBE": 0.54}, "solution energy, with the making of the vacancy, eV": {"from I₂ gas": {"static": {"r²SCAN": 2.57, "r²SCAN+rVV10": 2.35, "PBEsol": 2.0, "RPBE": 2.52}, "with zero-point energies": {"r²SCAN": 2.57, "r²SCAN+rVV10": 2.36, "PBEsol": 2.01, "RPBE": 2.53}}, "from HI, leaving H₂": {"static": {"r²SCAN": 2.64, "r²SCAN+rVV10": 2.42, "PBEsol": 2.09, "RPBE": 2.56}, "with zero-point energies": {"r²SCAN": 2.65, "r²SCAN+rVV10": 2.42, "PBEsol": 2.09, "RPBE": 2.57}}}, "binding energy, eV": {"static": {"r²SCAN": 5.47, "r²SCAN+rVV10": 5.86, "PBEsol": 6.45, "RPBE": 5.12}, "with zero-point energies": {"r²SCAN": 5.49, "r²SCAN+rVV10": 5.89, "PBEsol": 6.47, "RPBE": 5.14}}, "agreement": "r²SCAN, r²SCAN+rVV10, PBEsol and RPBE put the static binding energy from 5.12 to 6.45 eV, a spread of 24% of r²SCAN's value.", "log₁₀ of the vacancies per host atom that would trap half of the guests": {"100 °C": {"r²SCAN": -74.3, "r²SCAN+rVV10": -79.8, "PBEsol": -87.7, "RPBE": -69.7}, "400 °C": {"r²SCAN": -41.4, "r²SCAN+rVV10": -44.4, "PBEsol": -48.8, "RPBE": -38.8}, "800 °C": {"r²SCAN": -26.1, "r²SCAN+rVV10": -28.0, "PBEsol": -30.8, "RPBE": -24.5}}, "log₁₀ of the solubility in this form, with vacancies in equilibrium": {"under I₂": {"100 °C": {"r²SCAN": -38.9, "r²SCAN+rVV10": -36.0, "PBEsol": -31.3, "RPBE": -38.3}, "400 °C": {"r²SCAN": -23.3, "r²SCAN+rVV10": -21.6, "PBEsol": -19.0, "RPBE": -23.0}, "800 °C": {"r²SCAN": -15.9, "r²SCAN+rVV10": -14.9, "PBEsol": -13.3, "RPBE": -15.8}}, "under HI and H₂": {"100 °C": {"r²SCAN": -40.6, "r²SCAN+rVV10": -37.5, "PBEsol": -33.1, "RPBE": -39.5}, "400 °C": {"r²SCAN": -24.4, "r²SCAN+rVV10": -22.7, "PBEsol": -20.2, "RPBE": -23.8}, "800 °C": {"r²SCAN": -16.8, "r²SCAN+rVV10": -15.8, "PBEsol": -14.2, "RPBE": -16.5}}}, "in r²SCAN": {"form": "The guest is on a site of Pt, 0.0 Å from its centre.", "guest's nearest atoms' distances, Å": {"Pt": [2.84, 2.84, 2.84, 2.84, 2.84, 2.84, 2.84, 2.84, 2.84, 2.84, 2.84, 2.84]}, "guest's Bader charge, e": 0.63, "guest's Bader volume, Å³": 16.6, "quanta of the guest's vibrations, meV": [8, 8, 8], "relaxation volume, Å³": 8.8, "strain energy of the fixed cell, eV": 0.04, "atoms around the guest (x y z from it, Å)": "Pt 2.01 0.00 2.01; Pt 2.01 0.00 -2.01; Pt -2.01 0.00 2.01; Pt -2.01 0.00 -2.01; Pt 0.00 2.01 2.01; Pt 0.00 2.01 -2.01; Pt 2.01 2.01 0.00; Pt -2.01 2.01 0.00; Pt 0.00 -2.01 2.01; Pt 0.00 -2.01 -2.01; Pt 2.01 -2.01 0.00; Pt -2.01 -2.01 0.00"}}}, "notes_on_the_results": {"doubts": ["The fixed cell holds 0.80 eV of strain with the lowest interstitial, and in a larger one its energy would probably be lower by half of that or more."]}, "run_times": ["a perfect crystal, relaxed in r²SCAN in VASP, 3 runs (1 atoms): 50 to 105 s each on 32 vCPUs (AMD EPYC).", "a perfect crystal, relaxed in PBEsol in VASP, 2 runs (1 atoms): 38 to 56 s each on 32 vCPUs (AMD EPYC).", "a perfect crystal, relaxed in RPBE in VASP, 2 runs (1 atoms): 44 to 72 s each on 32 vCPUs (AMD EPYC).", "a perfect crystal, relaxed in r²SCAN+rVV10 in VASP, 2 runs (1 atoms): 81 to 87 s each on 32 vCPUs (AMD EPYC).", "a reference gas, relaxed in r²SCAN in VASP, with its vibrations, 3 runs (2 atoms): 191 to 381 s each on 16 vCPUs (AMD EPYC, Intel Xeon).", "a reference gas, relaxed in PBEsol in VASP, with its vibrations, 3 runs (2 atoms): 65 to 195 s each on 16 vCPUs (AMD EPYC).", "a reference gas, relaxed in RPBE in VASP, with its vibrations, 3 runs (2 atoms): 65 to 102 s each on 16 vCPUs (AMD EPYC).", "a reference gas, relaxed in r²SCAN+rVV10 in VASP, with its vibrations, 3 runs (2 atoms): 435 to 550 s each on 16 vCPUs (AMD EPYC, Intel Xeon).", "single points in r²SCAN and r²SCAN+rVV10 in VASP, with Bader charges by critic2, and r²SCAN's levels on the fine mesh, 8 runs (107 to 109 atoms): 2,102 to 6,635 s each on 32 vCPUs (AMD EPYC, Intel Xeon).", "a PBEsol single point in VASP, on the coarse mesh, 8 runs (107 to 109 atoms): 706 to 1,098 s each on 16 vCPUs (AMD EPYC, Intel Xeon).", "a RPBE single point in VASP, on the coarse mesh, 8 runs (107 to 109 atoms): 695 to 1,000 s each on 16 vCPUs (AMD EPYC, Intel Xeon).", "a search for forms and paths with the learned potential PET-OMat-S 1.0, which only proposes structures (109 atoms): 420 s on 8 vCPUs (AMD EPYC).", "a search for forms and paths with the learned potential PET-MAD-S 1.6, which only proposes structures (109 atoms): 1,452 s on 8 vCPUs (Intel Xeon).", "the choice of the next runs, with any further paths from the learned potential PET-OMat-S 1.0, 7 runs: 2 to 169 s each on 4 vCPUs (AMD EPYC, Intel Xeon).", "a r²SCAN single point in VASP, to screen a proposed structure, 25 runs (107 to 109 atoms): 648 to 3,858 s each on 16 vCPUs (AMD EPYC, Intel Xeon).", "a r²SCAN relaxation in VASP, with the guest's force constants, 5 runs (108 to 109 atoms): 2,108 to 8,203 s each on 32 vCPUs (AMD EPYC, Intel Xeon).", "a r²SCAN search for a saddle in VASP, with the guest's force constants and a descent to its ends, 3 runs (109 atoms): 8,321 to 13,626 s each on 32 vCPUs (AMD EPYC, Intel Xeon).", "PBEsol single points in VASP, with and without spin, 3 runs (108 to 109 atoms): 1,443 to 2,067 s each on 16 vCPUs (AMD EPYC, Intel Xeon).", "a search for single sites' forms with the learned potential PET-MAD-S 1.6, which only proposes structures (107 atoms): 310 s on 4 vCPUs (AMD EPYC).", "a search for single sites' forms with the learned potential PET-OMat-S 1.0, which only proposes structures (107 atoms): 157 s on 4 vCPUs (AMD EPYC).", "a r²SCAN relaxation in VASP (107 atoms): 834 s on 32 vCPUs (Intel Xeon).", "a search for the guest's forms at a vacancy with the learned potential PET-OMat-S 1.0, which only proposes structures (108 atoms): 125 s on 8 vCPUs (AMD EPYC).", "a search for the guest's forms at a vacancy with the learned potential PET-MAD-S 1.6, which only proposes structures (108 atoms): 361 s on 8 vCPUs (AMD EPYC)."]}